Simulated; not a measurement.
{"material": "Fm-3m Fe₃Si(110) on I-42d ZnSnAs₂(110)", "family": "metals on semiconductors and insulators", "design": {"substrate": "ZnSnAs2", "film": "Fe3Si", "fit": 1}, "method": "One abrupt interface between two stoichiometric slabs in vacuum, at 0 K, with the film strained to the substrate. Indices are on the axes of each space group's standard setting. Each crystal was relaxed beforehand in r²SCAN+rVV10 in VASP. The learned potential PET-MAD ranked its faces and endings, and with D3 chose the arrangement, and but for magnetic metals and some other magnets set the film's thinning and inner displacements and each slab's far face, which DFT holds as they are. r²SCAN+rVV10 in our DFT code (PAW, 480 eV, dipole correction) relaxed up to 6 Å on each side of the interface, and the same atoms of each slab alone, for up to three pairs of endings. The values are those of the pair with the highest work of separation less the cost of its two cuts, which is the potential's less what the bare slabs gain in DFT. Band edges are those of the unstrained bulk crystals in HSE06, plus any spin–orbit shift from r²SCAN in VASP, lined up by the atoms' potentials in each slab's middle, and followed to the interface along any field there.", "check_against_measurements": {"summary": "The barriers were compared with published measurements on 249 pairs, whatever face was measured and with a pair's two barriers related by its measured gap, and were 0.45 eV off for electrons and 0.53 for holes (root mean square), with the largest misses on wide gaps. Their differences between two substrates under one metal beat predicting none, though for electrons only narrowly without the gaps of over 5 eV, but those between two metals on one substrate didn't: they were 0.44 eV off against 0.38, though 70% of those measured at 0.2 eV or more had the right sign. The works were compared with those of 62 pairs, mostly from liquid drops on ceramics or glass and then raised by 28% (the median by which the solid metals' calculated surface energies exceed their liquids' measured surface tensions), and were 0.76 J/m² too high on average, most of all on nitrides, SiC and diamond, and their differences were worse than predicting none (1.04 against 0.54 J/m²). The dipole is unchecked. Where two metals' barriers were calculated to differ by 0.65 eV or more, the measured difference was typically a third of that, so a ranking of metals is the calculation's, and may not hold in real contacts. The 25 electron barriers that were calculated at 0.6 eV or less, with 1.5 eV or more for holes, were 0.5 eV too low on average. About a fifth of the library was added after this comparison: most of its magnets, ordered alloys and semimetals, every crystal of over 24 atoms, and those with Pr, Nd or a noble gas. Eleven electron barriers with those metals, seven of them Cr's, were then 0.77 eV off, or 0.43 without Cr on BN, which was 2.2 eV too low. Three more were stopped unfinished.", "properties": {"electron barrier": {"bar": "missed, with an error in a change of substrate of 0.63 eV, against a bar of 0.40 and 1.31 for predicting no change", "least_change_taken_as_resolved": "0.65 eV"}, "hole barrier": {"bar": "missed, with an error in a change of substrate of 0.80 eV, against a bar of 0.40 and 1.71 for predicting no change", "least_change_taken_as_resolved": "0.8 eV"}}, "failed": {"a barrier's change between two metals on one substrate": "an error of 0.44 eV, against a bar of 0.40 and 0.38 for predicting no change", "work of separation": "an error in a change of 1.04 J/m², against a bar of 0.45 and 0.54 for predicting no change"}}, "known_limit": "Against measurements of liquid metals on crystals with a gap, this method's works of separation did worse than predicting no change. They are those of ideal, clean faces, and can be many times the measured ones, above all on diamond, SiC and nitrides. Our DFT code often warns that a k-mesh, which is shifted off Γ, lacks the crystal's symmetry. For 107 bulk crystals with that warning, the HSE06 gaps were within 0.1 eV of VASP's. Its effect on the slabs is untested.", "warnings": ["r²SCAN often makes a magnetic metal's moments too large, as it may Fe₃Si's.", "Nothing tests how far the two crystals would react in time, or whether this interface could be grown. Other faces, endings or oxygen contents can give very different values."], "caution": "Some of these results are doubtful; see the notes after them.", "substrate": {"formula": "ZnSnAs2", "space_group": "I-42d", "lattice_lengths_A": [5.851, 5.851, 11.709], "face": "(110)", "cells_in_the_ending": 1, "outer_planes_before_relaxing": "ZnSnAs₂, ZnSnAs₂ at 2.2 Å", "on_the_relaxed_bare_face": "each element's outermost atom lies at a depth of 0.0 Å for As, 0.7 Å for Sn and 0.8 Å for Zn", "hse06_gap_eV": 0.64, "r2scan_rvv10_gap_without_spin_orbit_coupling_eV": 0.35, "spin_orbit_coupling_included": true, "bare_ionisation_energy_eV": 5.12, "bare_electron_affinity_eV": 4.48}, "film": {"formula": "Fe3Si", "space_group": "Fm-3m", "lattice_lengths_A": [5.609, 5.609, 5.609], "face": "(110)", "cells_in_the_ending": 1, "outer_planes_before_relaxing": "Fe₃Si, Fe₃Si at 2.0 Å", "on_the_relaxed_bare_face": "each element's outermost atom lies at a depth of 0.0 Å for Fe and 0.1 Å for Si", "note": "The lattice lengths are the unstrained crystal's, and the bare levels the strained film's.", "bare_work_function_eV": 4.71}, "fit": "2 cells of Fe₃Si(110) on 1 of ZnSnAs₂(110), with [1-12] along [1-11], in 48.4 Å² and 92 atoms; the film is strained by +4.4% and +4.3% in the plane and −4.8% along its normal", "values": {"electron_barrier_eV": -0.13, "hole_barrier_eV": 0.77, "work_of_separation_J_per_m2": 2.21, "shortest_distance_across_A": 2.37, "interface_dipole_eV": 0.36}, "standard_errors": {"electron_barrier_eV": 0.2, "hole_barrier_eV": 0.2, "interface_dipole_eV": 0.2}, "definitions": {"electron_barrier_eV": "The substrate's conduction edge less the Fermi level.", "hole_barrier_eV": "The Fermi level less the substrate's valence edge.", "work_of_separation_J_per_m2": "The energy to part the interface into two relaxed slabs, with the film still strained.", "shortest_distance_across_A": "The shortest distance between an atom of the substrate and one of the film.", "interface_dipole_eV": "How far joining raises the film's levels against the substrate's, from where a common vacuum level puts them.", "standard_errors": "Rough allowances for tied endings, a field in a slab, charge in r²SCAN's bands or a semimetal's gap on the k-mesh. They aren't statistical, and leave out the method's own error."}, "search": ["the learned potential PET-MAD, with D3's dispersion, relaxed 32 placings, and has a work of separation of 2.54 J/m² for this one", "ZnSnAs₂ ends, before relaxing and in one cell of its face, in ZnSnAs₂, ZnSnAs₂ at 2.2 Å", "Fe₃Si ends, before relaxing and in one cell of its face, in Fe₃Si, Fe₃Si at 2.0 Å", "the potential has no spin, and was given Cr in place of Fe", "in the search, magnetic Fe₃Si kept its bulk's structure throughout"], "other_endings": [], "bonding": "shortest distance across 2.37 Å (Fe–As, the film's atom first); contacts within 1.17 times their covalent radii and 0.7 Å of both atoms' shortest: Fe–As 16.5 per nm² at 2.37–2.93 Å, Si–Zn 2.1 per nm² at 2.49 Å, Si–Sn 2.1 per nm² at 2.62 Å, Fe–Zn 6.2 per nm² at 2.63–2.86 Å, Fe–Sn 6.2 per nm² at 2.78–2.99 Å", "magnetism": ["bulk Fe₃Si is ferromagnetic, with 2.1 to 2.6 µB on Fe and 6.5 µB for each formula unit, which came lowest from 10 collinear starts in VASP's r²SCAN before it was relaxed, by 89 meV for each magnetic atom; longer and non-collinear orders weren't tried, and the real crystal's may differ", "in our DFT code's spheres, which differ from VASP's, its magnetic atoms nearest the interface have 2.6 to 2.9 µB on Fe, against 2.9 µB on Fe at the bare face; inside the slab they have 2.4 to 2.7 µB on Fe", "with spins started as in the bulk, the joined cell has 88.6 µB, and its parts 90.0"], "moments_of_the_structures_atoms_bohr_magnetons": [0.0, 0.0, 0.0, 0.0, 0.0, 0.0, 0.0, 0.0, 0.0, 0.0, 0.0, 0.0, 0.0, 0.0, 0.0, 0.0, 0.0, 0.0, 0.0, 0.0, 0.0, 0.0, 0.0, 0.0, 0.0, 0.0, 0.0, 0.0, 0.0, 0.0, 0.0, 0.0, 0.01, 0.0, 0.0, 0.0, 0.02, 0.01, 0.01, 0.01, 0.01, 0.01, 0.0, 0.01, 2.9, 2.76, 2.75, -0.09, 2.68, 2.31, 2.32, -0.08, 2.7, 2.35, 2.39, -0.08, 2.69, 2.38, 2.3, -0.08, 2.76, 2.24, 2.27, -0.08, 2.87, 2.57, 2.57, -0.06, 2.9, 2.76, 2.75, -0.09, 2.68, 2.31, 2.32, -0.08, 2.7, 2.35, 2.38, -0.08, 2.69, 2.35, 2.28, -0.08, 2.75, 2.33, 2.25, -0.08, 2.9, 2.57, 2.57, -0.05], "structure": {"cell_A": [[7.169, 0.0, 0.0], [-2.394, 6.757, 0.0], [0.0, 0.0, 46.08]], "symbols": "As Zn Sn As As Zn Sn As As Zn Sn As As Zn Sn As As Zn Sn As As Zn Sn As As Zn Sn As As Zn Sn As As Zn Sn As As Zn Sn As As Zn Sn As Fe Fe Fe Si Fe Fe Fe Si Fe Fe Fe Si Fe Fe Fe Si Fe Fe Fe Si Fe Fe Fe Si Fe Fe Fe Si Fe Fe Fe Si Fe Fe Fe Si Fe Fe Fe Si Fe Fe Fe Si Fe Fe Fe Si", "substrate_atoms": 44, "positions_from_the_learned_potential_A": [[4.86, 4.08, 6.86], [2.67, 3.09, 7.52], [-2.02, 6.59, 7.49], [2.6, 0.79, 6.8], [1.25, 4.32, 9.04], [3.51, 0.04, 8.98], [-1.18, 3.35, 9.11], [5.87, 0.74, 9.24], [2.34, 0.76, 11.07], [-2.39, 6.75, 11.21], [2.39, 3.39, 11.19], [4.85, 4.29, 11.3], [6.03, 0.92, 13.16], [-1.2, 3.38, 13.26], [3.58, 0.0, 13.26], [1.14, 4.14, 13.35], [4.72, 4.14, 15.23], [2.39, 3.38, 15.33], [-0.0, 0.0, 15.33], [2.45, 0.92, 15.42], [1.25, 4.3, 17.3], [1.19, 6.76, 17.39], [-1.2, 3.38, 17.39], [5.92, 0.77, 17.49], [2.33, 0.77, 19.36], [-0.0, 0.0, 19.46], [2.39, 3.38, 19.46], [4.83, 4.3, 19.56], [6.03, 0.92, 21.43], [5.97, 3.38, 21.53], [3.58, 0.0, 21.53], [1.14, 4.14, 21.63], [4.7, 4.15, 23.49], [2.39, 3.36, 23.54], [0.0, 0.01, 23.59], [2.45, 0.93, 23.73], [1.24, 4.34, 25.47], [3.58, 0.02, 25.69], [-1.19, 3.4, 25.63], [5.93, 0.77, 25.79], [2.53, 0.53, 27.91], [-0.02, 0.1, 27.75], [2.29, 3.33, 27.61], [5.03, 4.24, 27.97], [0.2, 2.65, 39.28], [2.59, 3.49, 39.28], [0.2, 5.18, 39.28], [4.98, 4.34, 39.28], [-0.99, 6.03, 37.39], [-0.99, 3.49, 37.39], [1.4, 1.8, 37.39], [1.4, 4.34, 37.39], [0.2, 2.65, 35.5], [2.59, 3.49, 35.5], [0.2, 5.18, 35.5], [2.59, 0.96, 35.5], [-0.99, 6.03, 33.61], [-0.99, 3.49, 33.61], [1.4, 1.8, 33.61], [1.4, 4.34, 33.61], [0.2, 2.65, 31.73], [2.59, 3.49, 31.73], [0.2, 5.18, 31.73], [4.98, 4.34, 31.73], [-0.99, 6.03, 29.84], [-0.99, 3.49, 29.84], [1.4, 1.8, 29.84], [1.4, 4.34, 29.84], [2.59, 6.03, 39.28], [0.2, 0.11, 39.28], [4.98, 1.8, 39.28], [2.59, 0.96, 39.28], [3.79, 2.65, 37.39], [3.79, 0.11, 37.39], [3.79, 5.18, 37.39], [6.18, 0.96, 37.39], [2.59, 6.03, 35.5], [0.2, 0.11, 35.5], [4.98, 1.8, 35.5], [4.98, 4.34, 35.5], [3.79, 2.65, 33.61], [3.79, 0.11, 33.61], [3.79, 5.18, 33.61], [6.18, 0.96, 33.61], [2.59, 6.03, 31.73], [0.2, 0.11, 31.73], [4.98, 1.8, 31.73], [2.59, 0.96, 31.73], [3.79, 2.65, 29.84], [3.79, 0.11, 29.84], [3.79, 5.18, 29.84], [6.18, 0.96, 29.84]], "relaxed_positions_A": [[4.86, 4.08, 6.86], [2.67, 3.09, 7.52], [-2.02, 6.59, 7.49], [2.6, 0.79, 6.8], [1.25, 4.32, 9.04], [3.51, 0.04, 8.98], [-1.18, 3.35, 9.11], [5.87, 0.74, 9.24], [2.34, 0.76, 11.07], [-2.39, 6.75, 11.21], [2.39, 3.39, 11.19], [4.85, 4.29, 11.3], [6.03, 0.92, 13.16], [-1.2, 3.38, 13.26], [3.58, 0.0, 13.26], [1.14, 4.14, 13.35], [4.72, 4.14, 15.23], [2.39, 3.38, 15.33], [0.0, 0.0, 15.33], [2.45, 0.92, 15.42], [1.25, 4.3, 17.3], [1.19, 6.76, 17.39], [-1.2, 3.38, 17.39], [5.92, 0.77, 17.49], [2.33, 0.77, 19.36], [0.0, 0.0, 19.46], [2.39, 3.38, 19.46], [4.83, 4.3, 19.56], [6.03, 0.92, 21.43], [5.97, 3.38, 21.53], [3.58, 0.0, 21.53], [1.14, 4.14, 21.63], [4.72, 4.16, 23.48], [2.41, 3.38, 23.56], [0.0, 0.01, 23.61], [2.45, 0.94, 23.7], [1.26, 4.35, 25.49], [3.58, 0.04, 25.68], [-1.17, 3.39, 25.63], [5.94, 0.76, 25.81], [2.58, 0.63, 27.87], [0.01, 0.14, 27.8], [2.24, 3.46, 27.72], [5.03, 4.23, 27.94], [0.2, 2.57, 39.38], [2.58, 3.42, 39.38], [0.19, 5.11, 39.38], [4.97, 4.26, 39.38], [-1.0, 5.95, 37.49], [-1.0, 3.42, 37.49], [1.39, 1.73, 37.49], [1.39, 4.26, 37.49], [0.2, 2.57, 35.61], [2.58, 3.42, 35.61], [0.19, 5.11, 35.61], [2.59, 0.89, 35.61], [-1.02, 5.96, 33.7], [-1.01, 3.42, 33.67], [1.4, 1.72, 33.69], [1.41, 4.24, 33.67], [0.22, 2.53, 31.75], [2.62, 3.37, 31.72], [0.13, 5.12, 31.8], [4.94, 4.24, 31.73], [-0.98, 5.87, 29.78], [-0.9, 3.29, 29.73], [1.3, 1.74, 29.7], [1.31, 4.28, 30.03], [2.58, 5.95, 39.38], [0.2, 0.04, 39.38], [4.97, 1.73, 39.38], [2.59, 0.89, 39.38], [3.78, 2.57, 37.49], [3.78, 0.04, 37.49], [3.78, 5.11, 37.49], [6.17, 0.89, 37.49], [2.58, 5.95, 35.61], [0.2, 0.04, 35.61], [4.97, 1.73, 35.61], [4.97, 4.26, 35.61], [3.77, 2.57, 33.68], [3.76, 0.04, 33.69], [3.79, 5.09, 33.69], [6.18, 0.87, 33.67], [2.58, 5.92, 31.78], [0.22, -0.01, 31.74], [4.95, 1.72, 31.76], [2.57, 0.88, 31.73], [3.86, 2.47, 29.76], [3.86, -0.06, 29.75], [3.64, 5.15, 29.75], [6.13, 0.86, 29.94]], "largest_force_eV_per_A": 0.073}, "notes_on_the_results": {"warnings": ["The Fermi level has reached r²SCAN's own conduction band, whose carriers hold it back, so the barriers are less sure. The edges are read just behind the relaxed atoms.", "A negative barrier's size isn't reliable, since the edges were corrected after the charge had settled, and the k-mesh misses the band's extremum. It means that there is little or no barrier, and that the other is about the gap."]}, "run_times": ["structure search with the learned potential PET-MAD and D3 (92 atoms): 129 s on 16 vCPUs (AMD EPYC).", "r²SCAN+rVV10 potentials and edges of a bulk crystal in our DFT code (8 atoms): 6 s on 16 vCPUs (AMD EPYC).", "HSE06 band edges of a bulk crystal in our DFT code (8 atoms): 9 s on 16 vCPUs (AMD EPYC).", "r²SCAN+rVV10 relaxation of a slab in our DFT code, 3 runs (44 to 92 atoms): 94 to 2,221 s each on 16 vCPUs (Intel Xeon).", "r²SCAN+rVV10 single point of a slab in our DFT code (92 atoms): 551 s on 60 vCPUs (Intel Xeon).", "r²SCAN+rVV10 single point of a slab in our DFT code, 2 runs (44 to 48 atoms): 82 to 268 s each on 16 vCPUs (Intel Xeon)."]}